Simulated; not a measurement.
{"formula": "La3NSe3", "space_group": "Pnma", "property": "effective masses", "method": {"name": "r²SCAN+rVV10 without spin–orbit coupling or phonons, as the bare bands' conductivity masses, averaged over each edge's carriers at 300 K", "program": "The DFT code and BoltzTraP2 26.3.1", "known_error": "In our tests against HSE06 with spin–orbit coupling, r²SCAN's mean masses were 8% off for the electrons of 12 semiconductors and 13% off for the holes of nine, which were mostly too light."}, "notes": ["A carrier's mass is the harmonic mean over directions.", "The distance to the next band is the least at one k-point, among the states within 0.1 eV of the edge.", "A density-of-states mass gives the effective density of states at 300 K, and can lie under the conductivity mass where a band isn't parabolic.", "The remaining notes are on the crystal's structure and ground state.", "The gap in r²SCAN+rVV10 is typically 20 to 30% too narrow, by our tests."], "caution": "The crystal's structure or ground state is in some doubt; see the notes after the results.", "values": {"electron_mass_mₑ": 0.59, "electron_masses_by_direction_mₑ": {"along b": 0.39, "along c": 0.75, "along a": 0.81}, "electron_density_of_states_mass_mₑ": 0.6, "effective_density_of_conduction_states_at_300_K_per_cm3": 1.2e+19, "conduction_bottom_at": "Γ", "distance_to_the_next_conduction_band_eV": 0.33, "hole_mass_mₑ": 1.2, "hole_masses_by_direction_mₑ": {"along c": 0.72, "along a": 1.8, "along b": 2.0}, "hole_density_of_states_mass_mₑ": 1.1, "effective_density_of_valence_states_at_300_K_per_cm3": 2.9e+19, "valence_top_at": "Γ", "distance_to_the_next_valence_band_eV": 0.05}, "structure": {"cell": {"a": 12.778, "b": 4.253, "c": 13.566}, "sites": [["La", "4c", 0.0322, 0.25, 0.1553], ["La", "4c", 0.0866, 0.25, 0.6288], ["La", "4c", 0.2204, 0.25, 0.8686], ["N", "4c", 0.0531, 0.25, 0.7966], ["Se", "4c", 0.0808, 0.25, 0.3924], ["Se", "4c", 0.2676, 0.25, 0.2001], ["Se", "4c", 0.3621, 0.25, 0.5039]], "relaxed_in": "r²SCAN+rVV10", "starting_structure": "a guess, made by putting other elements into another crystal's structure, and relaxing or resizing it with learned potentials"}, "ground_state": {"method": "r²SCAN+rVV10", "program": "dft", "energy_above_hull_meV_per_atom": 0, "magnetic_order": "none"}, "notes_on_the_results": {"notes": ["The remaining notes are on the crystal's structure and ground state.", "Learned potentials relaxed some other structures of this formula and put them higher, and DFT didn't calculate them, so one may still be lower."]}, "run_times": {"this_property": ["r²SCAN+rVV10 single point with band energies, 6 runs (28 atoms, 12 k-points): from 24 s (bands at 24 k-points) to 3.2 min (bands at 320 k-points) on 16 vCPUs (AMD EPYC), summing to 9.6 min.", "BoltzTraP2, band interpolation and Boltzmann transport (28 atoms, 10 bands, 365 irreducible k-points): 6 s on 4 vCPUs (AMD EPYC).", "Together these used 2.6 vCPU-hours."]}}